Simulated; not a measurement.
{"material": "Pnma Fe₃C(010) on P4₂/mnm GeO₂(101)", "family": "metals on semiconductors and insulators", "design": {"substrate": "GeO2", "film": "Fe3C", "fit": 1}, "method": "One abrupt interface between two stoichiometric slabs in vacuum, at 0 K, with the film strained to the substrate. Indices are on the axes of each space group's standard setting. Each crystal was relaxed beforehand in r²SCAN+rVV10 in VASP. The learned potential PET-MAD ranked its faces and endings, and with D3 chose the arrangement, and but for magnetic metals and some other magnets set the film's thinning and inner displacements and each slab's far face, which DFT holds as they are. r²SCAN+rVV10 in our DFT code (PAW, 480 eV, dipole correction) relaxed up to 6 Å on each side of the interface, and the same atoms of each slab alone, for up to three pairs of endings. The values are those of the pair with the highest work of separation less the cost of its two cuts, which is the potential's less what the bare slabs gain in DFT. Band edges are those of the unstrained bulk crystals in HSE06, plus any spin–orbit shift from r²SCAN in VASP, lined up by the atoms' potentials in each slab's middle, and followed to the interface along any field there.", "check_against_measurements": {"summary": "The barriers were compared with published measurements on 249 pairs, whatever face was measured and with a pair's two barriers related by its measured gap, and were 0.45 eV off for electrons and 0.53 for holes (root mean square), with the largest misses on wide gaps. Their differences between two substrates under one metal beat predicting none, though for electrons only narrowly without the gaps of over 5 eV, but those between two metals on one substrate didn't: they were 0.44 eV off against 0.38, though 70% of those measured at 0.2 eV or more had the right sign. The works were compared with those of 62 pairs, mostly from liquid drops on ceramics or glass and then raised by 28% (the median by which the solid metals' calculated surface energies exceed their liquids' measured surface tensions), and were 0.76 J/m² too high on average, most of all on nitrides, SiC and diamond, and their differences were worse than predicting none (1.04 against 0.54 J/m²). The dipole is unchecked. Where two metals' barriers were calculated to differ by 0.65 eV or more, the measured difference was typically a third of that, so a ranking of metals is the calculation's, and may not hold in real contacts. The 25 electron barriers that were calculated at 0.6 eV or less, with 1.5 eV or more for holes, were 0.5 eV too low on average. About a fifth of the library was added after this comparison: most of its magnets, ordered alloys and semimetals, every crystal of over 24 atoms, and those with Pr, Nd or a noble gas. Eleven electron barriers with those metals, seven of them Cr's, were then 0.77 eV off, or 0.43 without Cr on BN, which was 2.2 eV too low. Three more were stopped unfinished.", "properties": {"electron barrier": {"bar": "missed, with an error in a change of substrate of 0.63 eV, against a bar of 0.40 and 1.31 for predicting no change", "least_change_taken_as_resolved": "0.65 eV"}, "hole barrier": {"bar": "missed, with an error in a change of substrate of 0.80 eV, against a bar of 0.40 and 1.71 for predicting no change", "least_change_taken_as_resolved": "0.8 eV"}}, "failed": {"a barrier's change between two metals on one substrate": "an error of 0.44 eV, against a bar of 0.40 and 0.38 for predicting no change", "work of separation": "an error in a change of 1.04 J/m², against a bar of 0.45 and 0.54 for predicting no change"}}, "known_limit": "Against measurements of liquid metals on crystals with a gap, this method's works of separation did worse than predicting no change. They are those of ideal, clean faces, and can be many times the measured ones, above all on diamond, SiC and nitrides.", "warnings": ["r²SCAN often makes a magnetic metal's moments too large, as it may Fe₃C's.", "Nothing tests how far the two crystals would react in time, or whether this interface could be grown. Other faces, endings or oxygen contents can give very different values."], "caution": "Some of these results are doubtful; see the notes after them.", "substrate": {"formula": "GeO2", "space_group": "P4_2/mnm", "lattice_lengths_A": [4.4, 4.4, 2.875], "face": "(101)", "cells_in_the_ending": 1, "outer_planes_before_relaxing": "O₂, Ge₂ at 0.7 Å, O₂ at 1.5 Å, O₂ at 2.4 Å", "on_the_relaxed_bare_face": "each element's outermost atom lies at a depth of 0.0 Å for O and 0.9 Å for Ge", "hse06_gap_eV": 3.75, "r2scan_rvv10_gap_without_spin_orbit_coupling_eV": 2.51, "spin_orbit_coupling_included": true, "bare_ionisation_energy_eV": 8.62, "bare_electron_affinity_eV": 4.88}, "film": {"formula": "Fe3C", "space_group": "Pnma", "lattice_lengths_A": [5.168, 6.52, 4.538], "face": "(010)", "cells_in_the_ending": 1, "outer_planes_before_relaxing": "Fe₂, Fe₂ at 0.8 Å, Fe₂C₂ at 2.0 Å", "on_the_relaxed_bare_face": "each element's outermost atom lies at a depth of 0.0 Å for Fe and 2.1 Å for C", "note": "The lattice lengths are the unstrained crystal's, and the bare levels the strained film's.", "bare_work_function_eV": 4.39}, "fit": "1 cell of Fe₃C(010) on 1 of GeO₂(101), with [001] along [010], in 23.1 Å² and 80 atoms; the film is strained by +1.7% and −3.1% in the plane and +0.8% along its normal", "values": {"electron_barrier_eV": 0.48, "hole_barrier_eV": 3.27, "work_of_separation_J_per_m2": 3.13, "shortest_distance_across_A": 1.87, "interface_dipole_eV": -0.97}, "standard_errors": {}, "definitions": {"electron_barrier_eV": "The substrate's conduction edge less the Fermi level.", "hole_barrier_eV": "The Fermi level less the substrate's valence edge.", "work_of_separation_J_per_m2": "The energy to part the interface into two relaxed slabs, with the film still strained.", "shortest_distance_across_A": "The shortest distance between an atom of the substrate and one of the film.", "interface_dipole_eV": "How far joining raises the film's levels against the substrate's, from where a common vacuum level puts them."}, "search": ["the learned potential PET-MAD, with D3's dispersion, relaxed 48 placings of 3 pairs of endings, and has a work of separation of 5.04 J/m² for this one", "GeO₂ ends, before relaxing and in one cell of its face, in O₂, Ge₂ at 0.7 Å, O₂ at 1.5 Å, O₂ at 2.4 Å", "Fe₃C ends, before relaxing and in one cell of its face, in Fe₂, Fe₂ at 0.8 Å, Fe₂C₂ at 2.0 Å", "the potential has no spin, and was given Cr in place of Fe", "in the search, magnetic Fe₃C kept its bulk's structure throughout"], "other_endings": ["in the same DFT with Fe₃C ending in Fe₂, Fe₂C₂ at 1.2 Å, Fe₂ at 2.5 Å, which ranks 0.48 J/m² behind: electron barrier 0.47 eV, hole barrier 3.28 eV, dipole −1.22 eV and work of separation 2.81 J/m², with a bare work function of 4.12 eV for Fe₃C and Fe–O nearest across (its joined cell's furthest atom, of O, moved 2.25 Å; less sure, for a rearranged joined cell and the start of a reaction or of mixing)"], "bonding": "shortest distance across 1.87 Å (Fe–O, the film's atom first); contacts within 1.17 times their covalent radii and 0.7 Å of both atoms' shortest: Fe–O 25.9 per nm² at 1.87–1.96 Å", "magnetism": ["bulk Fe₃C is ferromagnetic, with 2.4 to 2.5 µB on Fe and 7.0 µB for each formula unit, which came lowest from 7 collinear starts in VASP's r²SCAN before it was relaxed, by 139 meV for each magnetic atom; longer and non-collinear orders weren't tried, and the real crystal's may differ", "in our DFT code's spheres, which differ from VASP's, its magnetic atoms nearest the interface have 2.9 to 3.0 µB on Fe, against 3.1 µB on Fe at the bare face; inside the slab they have 2.3 to 2.4 µB on Fe", "with spins started as in the bulk, the joined cell has 58.7 µB, and its parts 57.8"], "moments_of_the_structures_atoms_bohr_magnetons": [-0.0, -0.0, -0.0, -0.0, 0.0, 0.0, 0.0, 0.0, -0.0, -0.0, 0.0, 0.0, 0.0, 0.0, -0.0, -0.0, 0.0, 0.0, 0.0, 0.0, 0.0, 0.0, 0.0, 0.0, 0.0, 0.0, 0.0, 0.0, 0.0, 0.0, 0.0, 0.0, 0.0, 0.0, 0.0, 0.0, 0.0, 0.0, 0.0, 0.0, 0.01, 0.01, 0.03, 0.01, 0.02, 0.02, 0.17, 0.18, 2.64, 2.64, -0.21, -0.2, 2.36, 2.36, 2.25, 2.25, 2.39, 2.39, -0.17, -0.17, 2.31, 2.3, 2.33, 2.33, 2.4, 2.39, -0.17, -0.17, 2.21, 2.27, 2.1, 2.11, 2.47, 2.48, -0.17, -0.15, 2.5, 2.51, 3.05, 2.9], "structure": {"cell_A": [[4.4, 0.0, 0.0], [0.0, 5.256, 0.0], [0.0, 0.0, 46.08]], "symbols": "O O Ge Ge O O O O Ge Ge O O O O Ge Ge O O O O Ge Ge O O O O Ge Ge O O O O Ge Ge O O O O Ge Ge O O O O Ge Ge O O Fe Fe C C Fe Fe Fe Fe Fe Fe C C Fe Fe Fe Fe Fe Fe C C Fe Fe Fe Fe Fe Fe C C Fe Fe Fe Fe", "substrate_atoms": 48, "positions_from_the_learned_potential_A": [[1.47, 4.31, 7.08], [0.73, 1.68, 7.08], [0.38, 0.2, 7.95], [1.81, 2.83, 7.95], [2.98, 1.63, 8.63], [3.62, 4.26, 8.64], [1.28, 3.01, 9.67], [0.92, 0.39, 9.68], [4.36, 4.18, 10.36], [2.24, 1.55, 10.36], [3.08, 0.06, 11.11], [3.52, 2.69, 11.11], [1.35, 1.47, 12.03], [0.85, 4.1, 12.03], [0.0, 2.61, 12.77], [2.2, 5.24, 12.77], [3.06, 3.73, 13.51], [3.54, 1.11, 13.51], [1.34, 5.17, 14.44], [0.86, 2.54, 14.44], [0.0, 1.04, 15.18], [2.2, 3.66, 15.18], [3.06, 2.16, 15.92], [3.54, 4.79, 15.92], [1.34, 3.59, 16.85], [0.86, 0.97, 16.85], [0.0, 4.72, 17.59], [2.2, 2.09, 17.59], [3.06, 0.59, 18.32], [3.54, 3.22, 18.32], [1.34, 2.02, 19.26], [0.86, 4.65, 19.26], [0.0, 3.15, 19.99], [2.2, 0.52, 19.99], [3.08, 4.29, 20.75], [3.52, 1.66, 20.75], [1.33, 0.44, 21.68], [0.87, 3.07, 21.68], [4.37, 1.58, 22.39], [2.22, 4.2, 22.39], [3.1, 2.76, 23.2], [3.5, 0.13, 23.2], [1.34, 4.13, 24.06], [0.86, 1.5, 24.06], [0.13, 5.24, 24.82], [2.08, 2.61, 24.82], [2.28, 0.34, 26.26], [4.33, 2.97, 26.26], [1.48, 3.9, 39.0], [0.72, 1.27, 39.0], [2.48, 0.41, 39.0], [4.13, 3.04, 39.0], [2.92, 1.99, 37.76], [3.69, 4.62, 37.76], [1.49, 0.15, 36.96], [0.72, 2.78, 36.96], [2.92, 3.5, 35.72], [3.68, 0.87, 35.72], [1.93, 1.73, 35.72], [0.28, 4.35, 35.72], [0.72, 2.78, 34.48], [1.49, 0.15, 34.48], [3.69, 4.62, 33.67], [2.92, 1.99, 33.67], [1.48, 3.9, 32.43], [0.72, 1.27, 32.43], [2.48, 0.41, 32.43], [4.13, 3.04, 32.43], [2.92, 1.99, 31.19], [3.69, 4.62, 31.19], [1.49, 0.15, 30.39], [0.72, 2.78, 30.39], [2.92, 3.5, 29.15], [3.68, 0.87, 29.15], [1.93, 1.73, 29.15], [0.28, 4.35, 29.15], [0.72, 2.78, 27.91], [1.49, 0.15, 27.91], [3.69, 4.62, 27.1], [2.92, 1.99, 27.1]], "relaxed_positions_A": [[1.47, 4.31, 7.08], [0.73, 1.68, 7.08], [0.38, 0.2, 7.95], [1.81, 2.83, 7.95], [2.98, 1.63, 8.63], [3.62, 4.26, 8.64], [1.28, 3.01, 9.67], [0.92, 0.39, 9.68], [4.36, 4.18, 10.36], [2.24, 1.55, 10.36], [3.08, 0.06, 11.11], [3.52, 2.69, 11.11], [1.35, 1.47, 12.03], [0.85, 4.1, 12.03], [0.0, 2.61, 12.77], [2.2, 5.24, 12.77], [3.06, 3.73, 13.51], [3.54, 1.11, 13.51], [1.34, 5.17, 14.44], [0.86, 2.54, 14.44], [0.0, 1.04, 15.18], [2.2, 3.66, 15.18], [3.06, 2.16, 15.92], [3.54, 4.79, 15.92], [1.34, 3.59, 16.85], [0.86, 0.97, 16.85], [0.0, 4.72, 17.59], [2.2, 2.09, 17.59], [3.06, 0.59, 18.32], [3.54, 3.22, 18.32], [1.34, 2.02, 19.26], [0.86, 4.65, 19.26], [0.0, 3.15, 19.99], [2.2, 0.52, 19.99], [3.06, 4.28, 20.73], [3.54, 1.65, 20.73], [1.33, 0.44, 21.66], [0.86, 3.07, 21.67], [4.38, 1.57, 22.4], [2.22, 4.2, 22.39], [3.09, 2.74, 23.16], [3.52, 0.1, 23.15], [1.37, 4.13, 24.08], [0.84, 1.5, 24.08], [0.08, 5.22, 24.84], [2.13, 2.58, 24.83], [2.0, 0.07, 26.64], [4.6, 2.74, 26.67], [1.42, 3.8, 39.46], [0.65, 1.17, 39.46], [2.41, 0.31, 39.46], [4.06, 2.94, 39.46], [2.85, 1.89, 38.22], [3.62, 4.52, 38.22], [1.42, 0.05, 37.42], [0.65, 2.67, 37.42], [2.85, 3.39, 36.18], [3.62, 0.77, 36.18], [1.86, 1.63, 36.18], [0.21, 4.25, 36.18], [0.65, 2.67, 34.94], [1.42, 0.05, 34.94], [3.62, 4.52, 34.13], [2.85, 1.89, 34.13], [1.42, 3.8, 32.89], [0.65, 1.17, 32.89], [2.41, 0.31, 32.89], [4.06, 2.94, 32.89], [2.87, 1.85, 31.65], [3.59, 4.49, 31.64], [1.41, 0.05, 30.88], [0.63, 2.7, 30.89], [2.88, 3.34, 29.5], [3.57, 0.72, 29.45], [1.87, 1.64, 29.84], [0.21, 4.26, 29.74], [0.77, 2.63, 28.45], [1.35, 0.09, 28.39], [3.49, 4.22, 27.27], [3.17, 1.53, 27.04]], "largest_force_eV_per_A": 0.153}, "notes_on_the_results": {"warnings": ["The joined cell has rearranged, moving an atom of O in GeO₂ by 1.9 Å, and another search could end elsewhere.", "The crystals have begun to react or mix, and the values include that. These atoms have lost at least half of their shortest bonds to their own crystal, and are bonded to the other: 2 O of GeO₂ (from Ge to Fe)."]}, "run_times": ["structure search with the learned potential PET-MAD and D3 (80 atoms): 302 s on 16 vCPUs (Intel Xeon).", "r²SCAN+rVV10 potentials and edges of a bulk crystal in our DFT code (6 atoms): 4 s on 16 vCPUs (AMD EPYC).", "HSE06 band edges of a bulk crystal in our DFT code (6 atoms): 5 s on 16 vCPUs (AMD EPYC).", "r²SCAN+rVV10 relaxation of a slab in our DFT code, 7 runs (32 to 80 atoms): 57 to 1,515 s each on 16 vCPUs (AMD EPYC).", "r²SCAN+rVV10 single point of a slab in our DFT code, 5 runs (32 to 80 atoms): 42 to 391 s each on 16 vCPUs (AMD EPYC)."]}